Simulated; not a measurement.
{"formula": "Rb3PO4·7H2O", "space_group": "P2_1", "property": "Bader charges", "method": {"name": "r²SCAN, with Bader's analysis of the density", "program": "our DFT code", "known_error": "In our tests on over 100 crystals, our DFT code's and VASP's mean charges of an element differed by 0.01 e in the median, and by about 0.3 e at most, in perchlorates, where our DFT code's match a calculation with all the electrons."}, "notes": ["Sites are numbered by element in the order of the structure's list, and are given only where an element's atoms differ by 0.05 e or more.", "A Bader charge is not an oxidation state: in a salt it's usually smaller, and in an alloy it also counts how the atoms share the space.", "Our own script averages the atoms' charges, and gives any maximum of the density on a bond between two like atoms of a non-metal or metalloid to those atoms.", "The remaining notes are on the crystal's structure and ground state.", "The gap in r²SCAN is typically 20 to 30% too narrow, by our tests."], "values": {"mean_charges_e": {"Rb": 0.89, "H": 0.62, "P": 3.85, "O": -1.39}, "charges_of_unlike_sites_e": {"O1": -1.29, "O2": -1.29, "O3": -1.31, "O4": -1.3, "O5": -1.31, "O6": -1.55, "O7": -1.27, "O8": -1.27, "O9": -1.55, "O10": -1.56, "O11": -1.55}, "mean_basin_volumes_Å3": {"Rb": 25.9, "H": 1.8, "P": 2.9, "O": 18.3}}, "structure": {"cell": {"a": 8.012, "b": 9.461, "c": 8.67, "beta": 108.74}, "sites": [["Rb", "2a", 0.0175, 0, 0.3064], ["Rb", "2a", 0.0711, 0.1255, 0.762], ["Rb", "2a", 0.3545, 0.5977, 0.1278], ["H", "2a", 0.0319, 0.3267, 0.411], ["H", "2a", 0.0725, 0.7893, 0.9296], ["H", "2a", 0.1183, 0.2188, 0.1358], ["H", "2a", 0.1662, 0.7741, 0.6139], ["H", "2a", 0.269, 0.3425, 0.3598], ["H", "2a", 0.298, 0.4665, 0.4879], ["H", "2a", 0.3329, 0.8467, 0.8598], ["H", "2a", 0.3357, 0.9665, 0.9911], ["H", "2a", 0.3444, 0.0988, 0.5039], ["H", "2a", 0.3585, 0.2926, 0.951], ["H", "2a", 0.3582, 0.7878, 0.4679], ["H", "2a", 0.3683, 0.4101, 0.8185], ["H", "2a", 0.365, 0.9616, 0.6131], ["H", "2a", 0.4092, 0.8816, 0.3419], ["P", "2a", 0.4731, 0.1503, 0.2466], ["O", "2a", 0.0026, 0.2152, 0.0504], ["O", "2a", 0.0414, 0.7654, 0.5468], ["O", "2a", 0.2172, 0.4327, 0.382], ["O", "2a", 0.2741, 0.8804, 0.9369], ["O", "2a", 0.2968, 0.3722, 0.8825], ["O", "2a", 0.3127, 0.1795, 0.3055], ["O", "2a", 0.3221, 0.8114, 0.3523], ["O", "2a", 0.3269, 0.06, 0.6028], ["O", "2a", 0.3954, 0.7762, 0.6991], ["O", "2a", 0.4116, 0.1369, 0.0592], ["O", "2a", 0.4377, 0.5105, 0.6773]], "relaxed_in": "r²SCAN", "starting_structure": "a guess, made by putting other elements into another crystal's structure, and relaxing or resizing it with learned potentials"}, "ground_state": {"method": "r²SCAN", "program": "our DFT code", "energy_above_hull_meV_per_atom": 0, "magnetic_order": "none"}, "run_times": {"this_property": ["Our DFT code, r²SCAN single point with Bader charges (58 atoms, 72 k-points): 44 s on 16 vCPUs (Intel Xeon)."]}}